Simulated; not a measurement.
{"formula": "FrOH·H2O", "space_group": "Cmc2_1", "property": "orbital make-up of the electronic states", "method": {"name": "r²SCAN, with Löwdin's projections of the states", "program": "our DFT code", "known_error": "In our tests on 61 crystals, our DFT code and VASP agreed within 0.05 eV on a centre and 1 point on a share nine times in ten, but another choice of orbitals often changes a share by 10 to 60% of itself, and typically moves a centre by 0.1 eV, or by 0.3 for an early metal's d and 0.7 for a metal's p."}, "notes": ["Our DFT code projects the states on free atoms' orbitals, made orthogonal by Löwdin's method, and our own script averages over energy, so counts and shares are approximate.", "A shell's centre is the mean energy of the middle 80% of its filled states, over all its element's atoms, and its marks are the means around their 10% and 90% points. Its count includes its share of the bonds, so a formally empty shell has one too.", "What a shell has below the lowest energy that is counted, as in the 2s bands of N, O and F, is left out, so its count can be short.", "Energies are from the valence-band top, and states are counted down to −12 eV. A shell may have gaps between its marks, so its centre is a mean and needn't be a level. Weight in a distant band can pull a mark far out, and the centre too.", "The shares of the highest filled and the lowest empty state are means over any states that are degenerate with them. Those within 0.3 eV can differ, since a flatter band nearby can outweigh that state.", "The values leave out spin–orbit coupling.", "The remaining notes are on the crystal's structure and ground state.", "Nearly all the compounds of Fr from which the hull is built are copies of like elements' compounds, so a missing competing phase is likelier than usual.", "The gap in r²SCAN is typically 20 to 30% too narrow, by our tests."], "caution": "Some of these results are doubtful; see the notes after them.", "structure": {"cell": {"a": 4.403, "b": 11.689, "c": 6.488}, "sites": [["Fr", "4a", 0, 0.1571, 0], ["O", "4a", 0, 0.1412, 0.4894], ["O", "4a", 0, 0.4607, 0.1121], ["H", "4a", 0, 0.4886, 0.2522], ["H", "8b", 0.1852, 0.0991, 0.541]], "relaxed_in": "r²SCAN", "starting_structure": "a guess, made by putting other elements into another crystal's structure, with its cell estimated from like compounds, by learned potentials and a fit to DFT's volumes"}, "values": {"filled_shells": {"O 2p": {"electrons_per_atom": 5.1, "centre_eV": -2.05, "lower_mark_eV": -6.5, "upper_mark_eV": -0.1}, "H 1s": {"electrons_per_atom": 0.4, "centre_eV": -5.72, "lower_mark_eV": -7.1, "upper_mark_eV": -3.1}}, "shares_within_0.3_eV_of_the_valence_band_top_percent": {"O 2p": 95, "H 1s": 1, "the rest": 4}, "shares_within_0.3_eV_of_the_conduction_band_bottom_percent": {"H 1s": 6, "O 2p": 2, "the rest": 92}, "shares_of_the_highest_filled_state_percent": {"O 2p": 97, "the rest": 3}, "shares_of_the_lowest_empty_state_percent": {"H 1s": 6, "O 2p": 1, "the rest": 94}}, "ground_state": {"method": "r²SCAN", "program": "our DFT code", "energy_above_hull_meV_per_atom": 9, "magnetic_order": "none"}, "notes_on_the_results": {"notes": ["The rest of the states lies in shells that aren't named, such as most elements' outer s, or in no orbital, as between the atoms. At the conduction-band bottom it is so large that the named shells are a poor description. Most metals' empty p shells aren't projected on, so their neighbours' counts and shares take in part of that weight.", "The remaining notes are on the crystal's structure and ground state.", "The crystal lies 9 meV per atom above another structure of this formula, one built by analogy with a form of CsO₂H₃, in space group Amm2."]}, "run_times": {"this_property": ["Our DFT code, r²SCAN single point with density of states (12 atoms, 144 k-points, 1,764-point k-mesh for the density of states): 37 s on 16 vCPUs (Intel Xeon)."]}}